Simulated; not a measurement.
{"formula": "VMnB2", "space_group": "Pnma", "property": "orbital make-up of the electronic states", "method": {"name": "r²SCAN, with Löwdin's projections of the states", "program": "our DFT code", "known_error": "In our tests on 61 crystals, our DFT code and VASP agreed within 0.05 eV on a centre and 1 point on a share nine times in ten, but another choice of orbitals often changes a share by 10 to 60% of itself, and typically moves a centre by 0.1 eV, or by 0.3 for an early metal's d and 0.7 for a metal's p."}, "notes": ["Our DFT code projects the states on free atoms' orbitals, made orthogonal by Löwdin's method, and our own script averages over energy, so counts and shares are approximate.", "A shell's centre is the mean energy of the middle 80% of its filled states, over all its element's atoms, and its marks are the means around their 10% and 90% points. Its count includes its share of the bonds, so a formally empty shell has one too.", "Energies are from the Fermi level, and states are counted down to −12 eV, or −17 for V 3d and B 2p. A shell may have gaps between its marks, so its centre is a mean and needn't be a level. Weight in a distant band can pull a mark far out, and the centre too.", "Densities of states are of both spins, and are converged to about 5%, except beside narrow peaks and in dips. Those at the Fermi level are averaged over about 0.1 eV, so beside a steep edge they take in its tail.", "The rest of the states lies in shells that aren't named, such as most elements' outer s, or in no orbital, as between the atoms. Most metals' empty p shells aren't projected on, so their neighbours' counts and shares take in part of that weight.", "The remaining notes are on the crystal's structure and ground state.", "r²SCAN can give a metal moments that are too large, or that the real one lacks, and can choose the wrong order."], "caution": "The crystal's structure or ground state is in some doubt; see the notes after the results.", "values": {"filled_shells": {"V 3d": {"electrons_per_atom": 3.9, "centre_eV": -2.51, "lower_mark_eV": -6.1, "upper_mark_eV": -0.4}, "Mn 3d": {"electrons_per_atom": 5.8, "centre_eV": -2.61, "lower_mark_eV": -5.4, "upper_mark_eV": -0.6}, "B 2p": {"electrons_per_atom": 2.7, "centre_eV": -4.9, "lower_mark_eV": -9.2, "upper_mark_eV": -2.1}}, "states_at_the_fermi_level_per_eV_per_atom": 0.51, "mean_states_per_eV_per_atom_in_ranges_from_the_fermi_level": {"−1.5 to 0 eV": 0.53, "−0.3 to 0 eV": 0.56, "0 to 0.3 eV": 0.48, "0 to 1.5 eV": 0.7}, "shares_at_the_fermi_level_percent": {"V 3d": 46, "Mn 3d": 43, "B 2p": 8, "the rest": 3}, "states_at_the_fermi_level_per_eV_per_atom_of_its_element": {"V 3d": 0.93, "Mn 3d": 0.86, "B 2p": 0.081}}, "structure": {"cell": {"a": 5.99, "b": 2.938, "c": 8.069}, "sites": [["V", "4c", 0.1333, 0.25, 0.125], ["Mn", "4c", -0.0118, 0.25, 0.6138], ["B", "4c", 0.1515, 0.25, 0.8339], ["B", "4c", 0.2556, 0.25, 0.4255]], "relaxed_in": "r²SCAN", "starting_structure": "a guess, made by putting other elements into a known structure and scaling its cell"}, "ground_state": {"method": "r²SCAN", "program": "our DFT code", "energy_above_hull_meV_per_atom": 237, "magnetic_order": "antiferromagnetic"}, "notes_on_the_results": {"notes": ["Within 1.5 eV of the Fermi level the density of states, per eV and atom and averaged over about 0.1 eV, is highest (0.99) at the upper end of that range. Within 1.5 eV of the Fermi level it is lowest (0.46) at −1.45 eV.", "The remaining notes are on the crystal's structure and ground state.", "In its magnetic order, a distortion strains the crystal by up to 0.7% and shifts atoms by up to 0.03 Å, which is averaged out in the structure that is given."]}, "run_times": {"this_property": ["Our DFT code, r²SCAN single point with density of states (32 atoms, 210 k-points, 1,144-point k-mesh for the density of states, spin-polarised): 13 min on 16 vCPUs (Intel Xeon)."]}}